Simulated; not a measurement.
{"material": "P2₁/c MoO₂(010) on Pnma SnSe(100)", "family": "metals on semiconductors and insulators", "design": {"substrate": "SnSe", "film": "MoO2", "fit": 1}, "method": "One abrupt interface between two stoichiometric slabs in vacuum, at 0 K, with the film strained to the substrate. Indices are on the axes of each space group's standard setting. Each crystal was relaxed beforehand in r²SCAN+rVV10 in VASP. The learned potential PET-MAD ranked its faces and endings, and with D3 chose the arrangement, and but for magnetic metals and some other magnets set the film's thinning and inner displacements and each slab's far face, which DFT holds as they are. r²SCAN+rVV10 in our DFT code (PAW, 480 eV, dipole correction) relaxed up to 6 Å on each side of the interface, and the same atoms of each slab alone, for up to three pairs of endings. The values are those of the pair with the highest work of separation less the cost of its two cuts, which is the potential's less what the bare slabs gain in DFT. Band edges are those of the unstrained bulk crystals in HSE06, plus any spin–orbit shift from r²SCAN in VASP, lined up by the atoms' potentials in each slab's middle, and followed to the interface along any field there.", "check_against_measurements": {"summary": "The barriers were compared with published measurements on 249 pairs, whatever face was measured and with a pair's two barriers related by its measured gap, and were 0.45 eV off for electrons and 0.53 for holes (root mean square), with the largest misses on wide gaps. Their differences between two substrates under one metal beat predicting none, though for electrons only narrowly without the gaps of over 5 eV, but those between two metals on one substrate didn't: they were 0.44 eV off against 0.38, though 70% of those measured at 0.2 eV or more had the right sign. The works were compared with those of 62 pairs, mostly from liquid drops on ceramics or glass and then raised by 28% (the median by which the solid metals' calculated surface energies exceed their liquids' measured surface tensions), and were 0.76 J/m² too high on average, most of all on nitrides, SiC and diamond, and their differences were worse than predicting none (1.04 against 0.54 J/m²). The dipole is unchecked. Where two metals' barriers were calculated to differ by 0.65 eV or more, the measured difference was typically a third of that, so a ranking of metals is the calculation's, and may not hold in real contacts. The 25 electron barriers that were calculated at 0.6 eV or less, with 1.5 eV or more for holes, were 0.5 eV too low on average. About a fifth of the library was added after this comparison: most of its magnets, ordered alloys and semimetals, every crystal of over 24 atoms, and those with Pr, Nd or a noble gas. Eleven electron barriers with those metals, seven of them Cr's, were then 0.77 eV off, or 0.43 without Cr on BN, which was 2.2 eV too low. Three more were stopped unfinished.", "properties": {"electron barrier": {"bar": "missed, with an error in a change of substrate of 0.63 eV, against a bar of 0.40 and 1.31 for predicting no change", "least_change_taken_as_resolved": "0.65 eV"}, "hole barrier": {"bar": "missed, with an error in a change of substrate of 0.80 eV, against a bar of 0.40 and 1.71 for predicting no change", "least_change_taken_as_resolved": "0.8 eV"}}, "failed": {"a barrier's change between two metals on one substrate": "an error of 0.44 eV, against a bar of 0.40 and 0.38 for predicting no change", "work of separation": "an error in a change of 1.04 J/m², against a bar of 0.45 and 0.54 for predicting no change"}}, "known_limit": "Against measurements of liquid metals on crystals with a gap, this method's works of separation did worse than predicting no change. They are those of ideal, clean faces, and can be many times the measured ones, above all on diamond, SiC and nitrides.", "warnings": ["MoO₂ is taken to have no magnetic order, and so has no spin here, whether or not r²SCAN would give it a moment.", "Nothing tests how far the two crystals would react in time, or whether this interface could be grown. Other faces, endings or oxygen contents can give very different values."], "caution": "Some of these results are doubtful; see the notes after them.", "substrate": {"formula": "SnSe", "space_group": "Pnma", "lattice_lengths_A": [11.486, 4.112, 4.608], "face": "(100)", "cells_in_the_ending": 1, "outer_planes_before_relaxing": "Sn, Se at 0.3 Å, Se at 2.7 Å", "on_the_relaxed_bare_face": "each element's outermost atom lies at a depth of 0.0 Å for Sn and 0.3 Å for Se", "hse06_gap_eV": 0.98, "r2scan_rvv10_gap_without_spin_orbit_coupling_eV": 0.84, "spin_orbit_coupling_included": true, "bare_ionisation_energy_eV": 4.73, "bare_electron_affinity_eV": 3.74}, "film": {"formula": "MoO2", "space_group": "P2_1/c", "lattice_lengths_A": [5.534, 4.865, 5.636], "face": "(010)", "cells_in_the_ending": 1, "outer_planes_before_relaxing": "O₂, Mo₂ at 1.1 Å, O₂ at 2.1 Å, O₂ at 2.5 Å", "on_the_relaxed_bare_face": "each element's outermost atom lies at a depth of 0.0 Å for O and 1.3 Å for Mo", "note": "The lattice lengths are the unstrained crystal's, and the bare levels the strained film's.", "bare_work_function_eV": 6.23}, "fit": "3 cells of MoO₂(010) on 4 of SnSe(100), with [201] along [001], in 75.8 Å² and 154 atoms; the film is strained by −2.6% and −3.8% in the plane and +3.6% along its normal", "values": {"electron_barrier_eV": 1.01, "hole_barrier_eV": -0.02, "work_of_separation_J_per_m2": 0.35, "shortest_distance_across_A": 2.66, "interface_dipole_eV": 1.48}, "standard_errors": {"electron_barrier_eV": 0.2, "hole_barrier_eV": 0.2, "interface_dipole_eV": 0.2}, "definitions": {"electron_barrier_eV": "The substrate's conduction edge less the Fermi level.", "hole_barrier_eV": "The Fermi level less the substrate's valence edge.", "work_of_separation_J_per_m2": "The energy to part the interface into two relaxed slabs, with the film still strained.", "shortest_distance_across_A": "The shortest distance between an atom of the substrate and one of the film.", "interface_dipole_eV": "How far joining raises the film's levels against the substrate's, from where a common vacuum level puts them.", "standard_errors": "Rough allowances for tied endings, a field in a slab, charge in r²SCAN's bands or a semimetal's gap on the k-mesh. They aren't statistical, and leave out the method's own error."}, "search": ["the learned potential PET-MAD, with D3's dispersion, relaxed 32 placings, and has a work of separation of 0.35 J/m² for this one", "SnSe ends, before relaxing and in one cell of its face, in Sn, Se at 0.3 Å, Se at 2.7 Å", "MoO₂ ends, before relaxing and in one cell of its face, in O₂, Mo₂ at 1.1 Å, O₂ at 2.1 Å, O₂ at 2.5 Å"], "other_endings": [], "bonding": "shortest distance across 2.66 Å (O–Sn, the film's atom first); contacts within 1.17 times their covalent radii and 0.7 Å of both atoms' shortest: none", "structure": {"cell_A": [[0.0, 9.216, 0.0], [-8.224, -4.608, 0.0], [0.0, 0.0, 50.4]], "symbols": "Sn Se Se Sn Sn Se Se Sn Sn Se Se Sn Sn Se Se Sn Sn Se Se Sn Sn Se Se Sn Sn Se Se Sn Sn Se Se Sn Sn Se Se Sn Sn Se Se Sn Sn Se Se Sn Sn Se Se Sn Sn Se Se Sn Sn Se Se Sn Sn Se Se Sn Sn Se Se Sn O O Mo Mo O O O O Mo Mo O O O O Mo Mo O O O O Mo Mo O O O O Mo Mo O O O O Mo Mo O O O O Mo Mo O O O O Mo Mo O O O O Mo Mo O O O O Mo Mo O O O O Mo Mo O O O O Mo Mo O O O O Mo Mo O O O O Mo Mo O O O O Mo Mo O O", "substrate_atoms": 64, "positions_from_the_learned_potential_A": [[-1.04, 4.13, 7.3], [-3.1, 2.27, 7.6], [-1.05, 4.58, 10.0], [-3.1, 1.81, 10.3], [-1.03, 2.87, 13.06], [-3.08, 0.09, 13.4], [-1.03, 2.39, 15.79], [-3.08, 0.56, 16.12], [-1.03, 4.04, 18.8], [-3.08, 2.22, 19.14], [-1.03, 4.52, 21.53], [-3.08, 1.74, 21.86], [-1.0, 2.83, 24.62], [-3.05, 0.05, 24.94], [-1.0, 2.38, 27.3], [-3.05, 0.55, 27.66], [-1.04, -0.48, 7.3], [-3.1, 6.88, 7.6], [-1.05, -0.03, 10.0], [-3.1, 6.42, 10.3], [-1.03, 7.48, 13.06], [-3.08, 4.7, 13.4], [-1.03, 7.0, 15.79], [-3.08, 5.17, 16.12], [-1.03, -0.56, 18.8], [-3.08, 6.82, 19.14], [-1.03, -0.09, 21.53], [-3.08, 6.35, 21.86], [-1.0, 7.43, 24.62], [-3.06, 4.66, 24.85], [-1.0, 6.98, 27.27], [-3.07, 5.12, 27.63], [-5.16, -0.48, 7.3], [-7.21, -2.34, 7.6], [-5.16, -0.03, 10.0], [-7.21, -2.8, 10.3], [-5.14, -1.74, 13.06], [-7.2, 4.7, 13.4], [-5.14, -2.22, 15.79], [-7.2, 5.17, 16.12], [-5.14, -0.56, 18.8], [-7.2, -2.39, 19.14], [-5.14, -0.09, 21.53], [-7.2, -2.87, 21.86], [-5.11, -1.79, 24.66], [-7.17, 4.66, 24.91], [-5.12, -2.24, 27.34], [-7.19, 5.13, 27.65], [-5.16, 4.13, 7.3], [-7.21, 2.27, 7.6], [-5.16, 4.58, 10.0], [-7.21, 1.81, 10.3], [-5.14, 2.87, 13.06], [-7.2, 0.09, 13.4], [-5.14, 2.39, 15.79], [-7.2, 0.56, 16.12], [-5.14, 4.04, 18.8], [-7.2, 2.22, 19.14], [-5.14, 4.52, 21.53], [-7.2, 1.74, 21.86], [-5.11, 2.83, 24.59], [-7.17, 0.04, 24.88], [-5.12, 2.38, 27.25], [-7.15, 0.52, 27.63], [-6.79, -1.61, 43.1], [-5.12, 0.56, 42.88], [-3.56, 4.21, 41.73], [-4.78, 2.0, 41.65], [-3.79, 6.03, 40.9], [-2.53, -0.89, 40.84], [-5.21, -0.92, 40.32], [-3.7, 1.38, 40.26], [-4.77, -2.54, 39.24], [-3.62, -0.41, 39.18], [-4.68, 4.88, 38.31], [-3.16, 7.17, 38.2], [-5.92, -2.04, 37.8], [-4.69, 0.28, 37.71], [-3.62, 4.2, 36.75], [-4.74, 2.05, 36.69], [-3.69, 5.97, 35.75], [-2.46, -0.93, 35.66], [-5.21, -0.93, 35.24], [-3.69, 1.37, 35.14], [-4.75, -2.56, 34.27], [-3.61, -0.43, 34.21], [-4.66, 4.87, 33.18], [-3.16, 7.17, 33.12], [-5.83, -2.09, 32.59], [-4.59, 0.24, 32.57], [-3.58, 4.24, 31.79], [-4.8, 2.04, 31.71], [-3.22, 5.67, 30.53], [-1.61, 7.87, 30.33], [-4.05, 3.0, 43.1], [-2.38, 5.17, 42.88], [-0.82, -0.4, 41.73], [-2.04, 6.61, 41.65], [-1.05, 1.42, 40.9], [-8.02, -0.89, 40.84], [-2.47, 3.69, 40.32], [-0.96, 5.98, 40.26], [-2.03, 2.07, 39.24], [-0.88, 4.2, 39.18], [-1.94, 0.27, 38.31], [-0.42, 2.57, 38.2], [-3.18, 2.57, 37.8], [-1.94, 4.89, 37.71], [-0.88, -0.41, 36.75], [-2.0, 6.66, 36.69], [-0.94, 1.36, 35.75], [-7.94, -0.93, 35.66], [-2.47, 3.68, 35.24], [-0.95, 5.98, 35.14], [-2.0, 2.05, 34.27], [-0.86, 4.18, 34.2], [-1.92, 0.26, 33.19], [-0.42, 2.56, 33.12], [-3.09, 2.53, 32.6], [-1.85, 4.84, 32.57], [-0.85, -0.36, 31.79], [-2.06, 6.66, 31.73], [-0.49, 1.06, 30.53], [-7.07, -1.37, 30.31], [-1.31, 7.61, 43.1], [-7.86, -4.04, 42.88], [-6.3, -0.4, 41.73], [-7.52, -2.61, 41.65], [-6.53, 1.42, 40.9], [-5.28, 3.72, 40.84], [-7.96, 3.69, 40.32], [-6.44, -3.23, 40.26], [-7.51, 2.07, 39.24], [-6.36, 4.2, 39.18], [-7.42, 0.27, 38.31], [-5.9, 2.57, 38.2], [-0.44, 7.18, 37.8], [-7.43, 4.89, 37.71], [-6.36, -0.41, 36.75], [-7.48, -2.56, 36.69], [-6.43, 1.36, 35.75], [-5.19, 3.67, 35.65], [-7.95, 3.68, 35.24], [-6.43, -3.24, 35.14], [-7.48, 2.04, 34.26], [-6.34, 4.18, 34.2], [-7.4, 0.26, 33.17], [-5.9, 2.56, 33.11], [-0.35, 7.14, 32.59], [-7.33, 4.84, 32.57], [-6.33, -0.37, 31.78], [-7.54, -2.56, 31.72], [-5.96, 1.05, 30.51], [-4.3, 3.24, 30.31]], "relaxed_positions_A": [[-1.04, 4.13, 7.3], [-3.1, 2.27, 7.6], [-1.05, 4.58, 10.0], [-3.1, 1.81, 10.3], [-1.03, 2.87, 13.06], [-3.08, 0.09, 13.4], [-1.03, 2.39, 15.79], [-3.08, 0.56, 16.12], [-1.03, 4.04, 18.8], [-3.08, 2.22, 19.14], [-1.03, 4.52, 21.53], [-3.08, 1.74, 21.86], [-1.09, 2.82, 24.61], [-3.12, -0.01, 24.96], [-1.08, 2.37, 27.32], [-3.13, 0.52, 27.65], [-1.04, -0.48, 7.3], [-3.1, 6.88, 7.6], [-1.05, -0.03, 10.0], [-3.1, 6.42, 10.3], [-1.03, 7.48, 13.06], [-3.08, 4.7, 13.4], [-1.03, 7.0, 15.79], [-3.08, 5.17, 16.12], [-1.03, -0.56, 18.8], [-3.08, 6.82, 19.14], [-1.03, -0.09, 21.53], [-3.08, 6.35, 21.86], [-1.08, 7.35, 24.68], [-3.14, 4.68, 24.8], [-1.08, 6.92, 27.37], [-3.16, 5.06, 27.61], [-5.16, -0.48, 7.3], [-7.21, -2.34, 7.6], [-5.16, -0.03, 10.0], [-7.21, -2.8, 10.3], [-5.14, -1.74, 13.06], [-7.2, 4.7, 13.4], [-5.14, -2.22, 15.79], [-7.2, 5.17, 16.12], [-5.14, -0.56, 18.8], [-7.2, -2.39, 19.14], [-5.14, -0.09, 21.53], [-7.2, -2.87, 21.86], [-5.18, -1.86, 24.73], [-7.26, 4.64, 24.89], [-5.21, -2.27, 27.45], [-7.3, 5.07, 27.62], [-5.16, 4.13, 7.3], [-7.21, 2.27, 7.6], [-5.16, 4.58, 10.0], [-7.21, 1.81, 10.3], [-5.14, 2.87, 13.06], [-7.2, 0.09, 13.4], [-5.14, 2.39, 15.79], [-7.2, 0.56, 16.12], [-5.14, 4.04, 18.8], [-7.2, 2.22, 19.14], [-5.14, 4.52, 21.53], [-7.2, 1.74, 21.86], [-5.18, 2.83, 24.55], [-7.23, 0.01, 24.85], [-5.18, 2.37, 27.22], [-7.18, 0.46, 27.59], [-6.8, -1.51, 42.87], [-5.14, 0.66, 42.64], [-3.58, 4.31, 41.49], [-4.79, 2.1, 41.42], [-3.8, 6.12, 40.66], [-2.55, -0.79, 40.6], [-5.23, -0.82, 40.08], [-3.72, 1.47, 40.03], [-4.78, -2.44, 39.01], [-3.64, -0.31, 38.94], [-4.69, 4.98, 38.07], [-3.18, 7.27, 37.97], [-5.94, -1.94, 37.56], [-4.7, 0.38, 37.48], [-3.64, 4.29, 36.51], [-4.76, 2.15, 36.45], [-3.72, 6.08, 35.52], [-2.5, -0.82, 35.45], [-5.25, -0.81, 34.98], [-3.73, 1.47, 34.87], [-4.76, -2.46, 34.02], [-3.61, -0.36, 33.97], [-4.61, 4.96, 33.0], [-3.09, 7.19, 32.96], [-5.78, -2.02, 32.25], [-4.44, 0.21, 32.19], [-3.52, 4.37, 31.6], [-4.82, 2.03, 31.53], [-3.09, 5.66, 30.2], [-1.79, 8.06, 30.26], [-4.06, 3.1, 42.87], [-2.4, 5.27, 42.64], [-0.84, -0.3, 41.49], [-2.05, 6.7, 41.42], [-1.06, 1.52, 40.66], [-8.03, -0.79, 40.6], [-2.49, 3.79, 40.08], [-0.98, 6.08, 40.03], [-2.04, 2.16, 39.01], [-0.9, 4.29, 38.94], [-1.95, 0.37, 38.07], [-0.43, 2.66, 37.97], [-3.19, 2.67, 37.56], [-1.96, 4.98, 37.48], [-0.9, -0.31, 36.51], [-2.01, 6.75, 36.45], [-0.98, 1.48, 35.53], [-7.98, -0.82, 35.45], [-2.51, 3.8, 34.98], [-0.98, 6.08, 34.87], [-2.02, 2.16, 34.03], [-0.86, 4.25, 33.97], [-1.87, 0.35, 33.02], [-0.35, 2.58, 32.97], [-3.05, 2.59, 32.27], [-1.7, 4.81, 32.18], [-0.79, -0.23, 31.62], [-2.08, 6.64, 31.54], [-0.39, 1.07, 30.24], [-7.23, -1.2, 30.24], [-1.32, 7.7, 42.87], [-7.88, -3.95, 42.64], [-6.32, -0.3, 41.49], [-7.54, -2.51, 41.42], [-6.54, 1.52, 40.66], [-5.29, 3.82, 40.6], [-7.97, 3.79, 40.08], [-6.46, -3.14, 40.03], [-7.52, 2.16, 39.01], [-6.38, 4.29, 38.94], [-7.43, 0.37, 38.07], [-5.92, 2.66, 37.97], [-0.45, 7.28, 37.56], [-7.44, 4.98, 37.48], [-6.38, -0.31, 36.51], [-7.5, -2.46, 36.45], [-6.46, 1.48, 35.52], [-5.24, 3.79, 35.45], [-7.99, 3.8, 34.97], [-6.47, -3.14, 34.87], [-7.5, 2.15, 34.02], [-6.34, 4.25, 33.97], [-7.35, 0.35, 33.01], [-5.84, 2.58, 32.95], [-0.3, 7.19, 32.25], [-7.17, 4.81, 32.17], [-6.27, -0.24, 31.6], [-7.56, -2.58, 31.55], [-5.86, 1.05, 30.21], [-4.44, 3.4, 30.22]], "largest_force_eV_per_A": 0.045}, "notes_on_the_results": {"warnings": ["The Fermi level has reached r²SCAN's own valence band, whose carriers hold it back, so the barriers are less sure. The edges are read just behind the relaxed atoms.", "A negative barrier's size isn't reliable, since the edges were corrected after the charge had settled, and the k-mesh misses the band's extremum. It means that there is little or no barrier, and that the other is about the gap."]}, "run_times": ["structure search with the learned potential PET-MAD and D3 (154 atoms): 392 s on 16 vCPUs (AMD EPYC).", "r²SCAN+rVV10 potentials and edges of a bulk crystal in our DFT code (8 atoms): 18 s on 16 vCPUs (AMD EPYC).", "HSE06 band edges of a bulk crystal in our DFT code (8 atoms): 15 s on 16 vCPUs (AMD EPYC).", "r²SCAN+rVV10 relaxation of a slab in our DFT code, 3 runs (64 to 154 atoms): 163 to 756 s each on 16 vCPUs (AMD EPYC).", "r²SCAN+rVV10 single point of a slab in our DFT code (154 atoms): 337 s on 60 vCPUs (Intel Xeon).", "r²SCAN+rVV10 single point of a slab in our DFT code, 2 runs (64 to 90 atoms): 82 to 116 s each on 16 vCPUs (AMD EPYC)."]}